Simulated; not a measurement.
{"series": "Local modes of La_Hf–H_i in polar orthorhombic HfO₂, by charge", "what_changes": "the charge", "about": "These values are gathered from the members' own records, and the series may have further members that aren't given here. A pair of members is compared in the methods that have both. The methods disagree on it if two put it in opposite orders, each by more than any stated margin, and it's otherwise too close to tell if one is within that margin. Signs are counted likewise. A percentage is null where the mean size is within the margin. Agreement between methods doesn't show that they're right.", "quantities": [{"quantity": "the harmonic wavenumber of the highest local vibrational mode of the defect's light atoms and their neighbours, in cm⁻¹", "methods_and_checks": ["Plane-wave PAW DFT in VASP, by finite displacements, in cells of 64 to 224 sites. Each method relaxes the defect itself, on one fixed lattice. A mode counts as local only outside the host's phonon bands, so a defect with none may still vibrate faster than one whose mode lies in a gap between them. Another method's value is for the mode that is highest in r²SCAN, though it may not be that method's own highest. It's r²SCAN's value times their ratio, which may be from a smaller cell or fewer k-points. A small v is a vacancy. For modes of H, r²SCAN passed a check against 43 measured lines, mostly stretches, in Si, Ge, III–V and II–VI compounds and oxides. Taking the anharmonic fundamental where one is given, it was 3.3% off on average and 12% at worst, and its changes between defects in one host were 15% off, with the right sign in all 61 that were over 3%. Ten of those stretches have only a harmonic value, which was 5% too high on average. With the same anharmonic shifts, HSE06 was about 4% off (mostly too high), PBEsol 6% (mostly too low) and RPBE 3%."], "members": [{"member": "-2", "note": "In r²SCAN it lies 89% above the host's phonon bands. The light atom with the largest share is H (98%), which is nearest to Hf at 2.02 Å and Hf at 2.11 Å.", "r²SCAN": 1483.0, "HSE06": 1473.0, "PBEsol": 1429.0, "RPBE": 1479.0}, {"member": "0", "note": "In r²SCAN it lies 356% above the host's phonon bands. The light atom with the largest share is H (94%), which is nearest to O at 0.97 Å and Hf at 2.40 Å.", "r²SCAN": 3583.0, "HSE06": 3683.0, "PBEsol": 3357.0, "RPBE": 3492.0}], "agreement": {"margin": 10.0, "all methods": {"on_each_member's_sign": {"agree": 2, "disagree": 0}, "on_each_pair's_order": {"agree": 1, "disagree": 0}}, "HSE06 against r²SCAN": {"on_each_member's_sign": {"agree": 2, "disagree": 0}, "on_each_pair's_order": {"agree": 1, "disagree": 0}, "mean_difference": 45.0, "mean_absolute_difference_as_percent_of_the_mean_size": 2.2, "mean_absolute_difference_in_changes_between_members_as_percent_of_their_mean_size": 5.2}, "PBEsol against r²SCAN": {"on_each_member's_sign": {"agree": 2, "disagree": 0}, "on_each_pair's_order": {"agree": 1, "disagree": 0}, "mean_difference": -140.0, "mean_absolute_difference_as_percent_of_the_mean_size": 5.5, "mean_absolute_difference_in_changes_between_members_as_percent_of_their_mean_size": 8.2}, "RPBE against r²SCAN": {"on_each_member's_sign": {"agree": 2, "disagree": 0}, "on_each_pair's_order": {"agree": 1, "disagree": 0}, "mean_difference": -47.5, "mean_absolute_difference_as_percent_of_the_mean_size": 1.9, "mean_absolute_difference_in_changes_between_members_as_percent_of_their_mean_size": 4.1}}}]}